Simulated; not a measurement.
{"formula": "Sr2AgBr5", "space_group": "C2/c", "property": "effective masses", "method": {"name": "r²SCAN+rVV10 without spin–orbit coupling or phonons, as the bare bands' conductivity masses, averaged over each edge's carriers at 300 K", "program": "The DFT code and BoltzTraP2 26.3.1", "known_error": "In our tests against HSE06 with spin–orbit coupling, r²SCAN's mean masses were 8% off for the electrons of 12 semiconductors and 13% off for the holes of nine, which were mostly too light."}, "notes": ["A carrier's mass is the harmonic mean over directions.", "The distance to the next band is the least at one k-point, among the states within 0.1 eV of the edge.", "Coordinates of k are in the reciprocal axes of the conventional cell.", "The remaining notes are on the crystal's structure and ground state.", "r²SCAN+rVV10 puts Cu's and Ag's filled d levels too high, so such a compound's gap is typically 1 to 2 eV too narrow, and can close."], "structure": {"cell": {"a": 16.637, "b": 7.109, "c": 7.974, "beta": 96.53}, "sites": [["Ag", "4c", 0.25, 0.25, 0], ["Sr", "8f", 0.1042, 0.2235, 0.5752], ["Br", "4e", 0, 0.0731, 0.25], ["Br", "8f", 0.0874, 0.379, 0.9265], ["Br", "8f", 0.2195, 0.0831, 0.3161]], "relaxed_in": "r²SCAN+rVV10", "starting_structure": "a guess, made by putting other elements into another crystal's structure, and relaxing or resizing it with learned potentials"}, "values": {"electron_mass_mₑ": 0.36, "electron_masses_by_direction_mₑ": {"normal to the ab plane": 0.34, "along a": 0.35, "along b": 0.41}, "electron_density_of_states_mass_mₑ": 0.36, "effective_density_of_conduction_states_at_300_K_per_cm3": 5.3e+18, "conduction_bottom_at": "Γ", "distance_to_the_next_conduction_band_eV": 1.64, "hole_mass_mₑ": 1.0, "hole_masses_by_direction_mₑ": {"along c": 0.61, "along b": 0.77, "normal to the bc plane": 25}, "hole_density_of_states_mass_mₑ": 1.6, "effective_density_of_valence_states_at_300_K_per_cm3": 5.2e+19, "valence_top_at": "zone-boundary point k = (1, 0, 0)", "distance_to_the_next_valence_band_eV": 0.29}, "ground_state": {"method": "r²SCAN+rVV10", "program": "dft", "energy_above_hull_meV_per_atom": 0, "magnetic_order": "none"}, "run_times": {"this_property": ["r²SCAN+rVV10 single point with band energies, 6 runs (16 atoms, 30 k-points): from 12 s (bands at 37 k-points) to 49 s (bands at 320 k-points) on 16 vCPUs (Intel Xeon), summing to 3.1 min.", "BoltzTraP2, band interpolation and Boltzmann transport (16 atoms, 3 bands, 551 irreducible k-points): 13 s on 4 vCPUs (AMD EPYC).", "Together these used 50 vCPU-minutes."]}}